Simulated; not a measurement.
{"formula": "La5Sn2As", "space_group": "I4/mcm", "property": "orbital make-up of the electronic states", "method": {"name": "r²SCAN, with Löwdin's projections of the states", "program": "our DFT code", "known_error": "In our tests on 61 crystals, our DFT code and VASP agreed within 0.05 eV on a centre and 1 point on a share nine times in ten, but another choice of orbitals often changes a share by 10 to 60% of itself, and typically moves a centre by 0.1 eV, or by 0.3 for an early metal's d and 0.7 for a metal's p."}, "notes": ["Our DFT code projects the states on free atoms' orbitals, made orthogonal by Löwdin's method, and our own script averages over energy, so counts and shares are approximate.", "A shell's centre is the mean energy of the middle 80% of its filled states, over all its element's atoms, and its marks are the means around their 10% and 90% points. Its count includes its share of the bonds, so a formally empty shell has one too.", "Energies are from the Fermi level, and states are counted down to −12 eV, or −17 for La 5d, Sn 5s, Sn 5p, As 4s and As 4p. A shell may have gaps between its marks, so its centre is a mean and needn't be a level. Weight in a distant band can pull a mark far out, and the centre too.", "Densities of states are of both spins, and are converged to about 5%, except beside narrow peaks and in dips. Those at the Fermi level are averaged over about 0.1 eV, so beside a steep edge they take in its tail.", "The rest of the states lies in shells that aren't named, such as most elements' outer s, or in no orbital, as between the atoms. Most metals' empty p shells aren't projected on, so their neighbours' counts and shares take in part of that weight.", "The d shell of La is wide enough to take in part of the neighbours' states, so its weight in the filled states and at the Fermi level can be too high.", "The f shell of La is empty in the free atom, so its count is mixed in from other states, and its weight in the filled states and at the Fermi level depends much on the projection.", "These states are calculated without spin–orbit coupling, which would split Sn 5p.", "The remaining notes are on the crystal's structure and ground state.", "r²SCAN can give a metal moments that are too large, or that the real one lacks, and can choose the wrong order."], "caution": "The crystal's structure or ground state is in some doubt; see the notes after the results.", "structure": {"cell": {"a": 8.453, "c": 14.065}, "sites": [["La", "4c", 0, 0, 0], ["La", "16l", 0.1684, 0.6684, 0.1542], ["Sn", "8h", 0.3706, 0.8706, 0], ["As", "4a", 0, 0, 0.25]], "relaxed_in": "r²SCAN", "starting_structure": "a guess, made by putting other elements into a known structure and scaling its cell"}, "values": {"filled_shells": {"La 5d": {"electrons_per_atom": 2.2, "centre_eV": -1.59, "lower_mark_eV": null, "upper_mark_eV": -0.2}, "La 4f": {"electrons_per_atom": 0.1, "centre_eV": -1.3, "lower_mark_eV": -3.6, "upper_mark_eV": -0.2}, "Sn 5s": {"electrons_per_atom": 1.3, "centre_eV": -7.23, "lower_mark_eV": -8.0, "upper_mark_eV": -5.6}, "Sn 5p": {"electrons_per_atom": 2.7, "centre_eV": -1.97, "lower_mark_eV": -3.3, "upper_mark_eV": -0.9}, "As 4s": {"electrons_per_atom": 1.6, "centre_eV": -10.65, "lower_mark_eV": -10.8, "upper_mark_eV": -10.5}, "As 4p": {"electrons_per_atom": 3.8, "centre_eV": -2.74, "lower_mark_eV": -3.3, "upper_mark_eV": -1.8}}, "states_at_the_fermi_level_per_eV_per_atom": 0.82, "mean_states_per_eV_per_atom_in_ranges_from_the_fermi_level": {"−1.5 to 0 eV": 0.63, "−0.3 to 0 eV": 0.75, "0 to 0.3 eV": 0.9, "0 to 1.5 eV": 1.34}, "shares_at_the_fermi_level_percent": {"La 5d": 79, "La 4f": 7, "Sn 5p": 4, "As 4p": 2, "Sn 5s": 1, "the rest": 8}, "states_at_the_fermi_level_per_eV_per_atom_of_its_element": {"La 5d": 1.03, "La 4f": 0.092, "Sn 5s": 0.017, "Sn 5p": 0.14, "As 4s": 0.018, "As 4p": 0.11}}, "ground_state": {"method": "r²SCAN", "program": "our DFT code", "energy_above_hull_meV_per_atom": 125, "magnetic_order": "ferromagnetic", "kind_of_order_is_decided_in_this_method": false}, "notes_on_the_results": {"notes": ["Part of La 5d lies far down, among the s bands, which pull its lower mark down to −4.9 eV, so that isn't given as a value.", "Within 1.5 eV of the Fermi level the density of states, per eV and atom and averaged over about 0.1 eV, is highest (2.87) at the upper end of that range. Within 1.5 eV of the Fermi level it is lowest (0.38) at −1.25 eV.", "The remaining notes are on the crystal's structure and ground state.", "The magnetic order is undecided, since the lowest states are too close to rank with confidence."]}, "run_times": {"this_property": ["Our DFT code, r²SCAN single point with density of states (16 atoms, 5×5×5 k-mesh, 10×10×10 k-mesh for the density of states, spin-polarised): 2.4 min on 16 vCPUs (AMD EPYC)."]}}